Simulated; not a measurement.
{"property": "nucleation of a metal on a surface: a small cluster, flat against heaped", "metal": "Ru", "atoms": 2, "substrate": "Rh(111)", "series": ["Ru clusters on Rh(111), by the number of atoms", "Clusters of 2 atoms on Rh(111), by the metal", "Clusters of 2 Ru atoms, by the substrate"], "slab": "The slab was cut from the bulk crystal, and its lowest 32 atoms are held. Its cell has 64 atoms.", "method": "Plane-wave PAW DFT, with a dipole correction, a 3×3 k-mesh and 0.15 eV of Gaussian smearing, from which the energies are extrapolated to none. PBEsol (cutoff 420 eV) chose the structures. r²SCAN+rVV10 (450 eV) and RPBE (420 eV) relaxed those again wherever they give a value, with no wider search. Each of these has its own lattice constant. In the DFT code each final energy had a search for lower electronic states with collinear spins, which doesn't try every magnetic order. There is no spin–orbit, zero-point or thermal term, and no vibrations were calculated. The free atom is in each method's lowest state, which needn't be the real atom's.", "search": "The learned potentials PET-MAD-S v1.6.0 and PET-OMat-S v1.0.0 (with D3) relaxed 200 random, grown and altered starts, and any that split or came within 4.3 Å of its periodic image was dropped. PBEsol at 420 eV on a 2×2 k-mesh shifted off Γ began to relax 4 of their low structures, and went on with 2, of which 1 had the full settings. A potential also chose some of the relaxations' steps, but every structure here ends on DFT's own forces (at most 0.06 eV/Å, or 0.08 in the other relaxed methods).", "definitions": "A cluster is heaped if an atom sits on top of others, or stands over 1.2 Å above one and clearly further from the slab, so an upright one counts. Any other is called flat, and can be tilted, puckered or even three-dimensional. Either may be a saddle. One under which a bond of the slab has parted counts apart, as reacted. Reactions, alloying and defects weren't searched for. But for their difference, the energies are of the lower of flat and heaped, and a positive binding is a gain.", "known_errors": "This method missed our own marks against measurements. In r²SCAN+rVV10, dimers' binding on metals had a median error of 47% (0.09 eV; always guessing the measured median gives 34%), too strong in 6 of 14, with the right sign in 10 of 11 changes over 0.1 eV. Lone atoms' binding, nearly all on metals, had a median error of 26% (0.53 eV; always guessing the measured median gives 15%), too strong in 21 of 26, with the right sign in 48 of 62 changes over 0.1 eV. Whether the flat cluster of six is the lower gave the observed wetting in 50 of 59 pairs, and wrongly said 'wets' in 9 and 'does not wet' in 0, while guessing that metals alone are wetted gets 50. No nitride, silica or passivated face was among these. A search of twice the effort from another seed, on 25 random pairs of this sort, ended over 0.1 eV lower for 8 of 129 structures and as much higher for 1 (by at most 1.2 eV, or 11% of that one's binding against free atoms). It found 6 forms that the first hadn't, and missed 3. With a denser mesh (and a metal one layer thicker) or a wider sheet, the binding per atom of 12 clusters of four against free atoms moved by at most 0.09 eV (2%). Heaped less flat moved by at most 0.11 eV (10% of its mean size), but for one case whose new search missed the lowest heap, by 2.0 eV.", "doubts": ["Some of these results are doubtful; see the notes after them."], "energies_eV": {"binding per atom, against lone adatoms": {"PBEsol": 0.49, "r²SCAN+rVV10": 0.26, "RPBE": 0.36}, "binding of the last atom, against a lone adatom": {"PBEsol": 0.98, "r²SCAN+rVV10": 0.53, "RPBE": 0.73}, "energy per atom over the bulk metal": {"PBEsol": 1.92, "r²SCAN+rVV10": 1.81, "RPBE": 1.63}, "binding per atom, against free atoms": {"PBEsol": 5.85, "r²SCAN+rVV10": 4.86, "RPBE": 4.34}}, "agreement_on_the_sign": {"binding per atom, against lone adatoms": "all 3 methods agree"}, "changes_of_form": ["The methods' values for the flat cluster are of unlike magnetic states, whose atoms' moments sum to 0.0 μB in PBEsol, 3.3 μB in r²SCAN+rVV10 and 1.3 μB in RPBE."], "forms_not_found": {"heaped": "The potentials' search gave no heaped structure, so DFT tried none."}, "structures_in_PBEsol": {"surface_cell_ang": [[10.69, 0.0], [5.35, 9.26]], "flat": {"shape": "a line", "raised_atoms": 0, "distances_between_neighbours_ang": [2.27], "each_atom's_nearest_in_the_slab_ang": ["Rh 2.37, Rh 2.46, Rh 2.59", "Rh 2.37, Rh 2.46, Rh 2.59"], "heights_over_the_clean_slab's_highest_atom_but_H_ang": [1.9, 1.9], "largest_move_of_a_slab_atom_but_H_ang": 0.13, "bader_charge_e": 0.27, "atoms'_Hirshfeld_moments_muB": [0.0, 0.0], "moment_of_the_cell_muB": 0.0, "work_function_eV": 4.6, "binding_within_the_cluster_lifted_off_and_frozen_eV": 4.0, "binding_of_that_frozen_cluster_to_the_slab_eV": 7.7, "distance_to_its_periodic_image_ang": 8.4, "atoms_from_its_middle_ang": ["Ru -0.57 0.98 0.00", "Ru 0.57 -0.98 0.00"], "nearest_slab_atoms_ang": ["Rh 0.62 1.91 -1.83", "Rh 1.96 -0.42 -1.83", "Rh -0.91 -0.52 -1.92", "Rh -2.17 1.86 -1.83", "Rh 0.53 -2.81 -1.83"]}}, "lone_adatom": {"binding_against_the_free_atom_eV": {"PBEsol": 5.36, "r²SCAN+rVV10": 4.59, "RPBE": 3.98}, "in_PBEsol": {"each_atom's_nearest_in_the_slab_ang": ["Rh 2.36, Rh 2.36, Rh 2.37"], "heights_over_the_clean_slab's_highest_atom_but_H_ang": [1.73], "largest_move_of_a_slab_atom_but_H_ang": 0.14, "bader_charge_e": 0.18, "atoms'_Hirshfeld_moments_muB": [1.2], "moment_of_the_cell_muB": 2.0, "work_function_eV": 4.78}}, "free_atom's_unpaired_electrons": {"PBEsol": 4.0, "r²SCAN+rVV10": 4.0, "RPBE": 4.0}, "bulk_metal_cohesive_energy_eV": {"PBEsol": 7.77, "r²SCAN+rVV10": 6.67, "RPBE": 5.98}, "clean_slab_in_PBEsol": {"work_function_eV": 5.29}, "notes_on_the_results": {"doubts": ["The clean slab is magnetic in r²SCAN+rVV10, which may be an artefact, and the energies there include whatever of that magnetism the metal quenches."]}, "run_times": ["search for a cluster's structures on the learned potential PET-MAD-S v1.6.0, 2 runs (65 to 66 atoms): 102 to 265 s each on 8 vCPUs (Intel Xeon).", "search for a cluster's structures on the learned potential PET-OMat-S v1.0.0, 2 runs (65 to 66 atoms): 80 to 101 s each on 8 vCPUs (AMD EPYC).", "PBEsol points of a first look at a cluster (first steps chosen on PET-MAD-S v1.6.0, corrected to them), in the DFT code, 4 runs (65 to 66 atoms): 134 to 286 s each on 8 vCPUs (AMD EPYC).", "PBEsol points of a first look at a cluster (first steps chosen on PET-OMat-S v1.0.0, corrected to them), in the DFT code, 4 runs (65 to 66 atoms): 125 to 208 s each on 8 vCPUs (AMD EPYC, Intel Xeon).", "PBEsol points that relax a cluster, with the search for lower states (first steps chosen on PET-MAD-S v1.6.0, corrected to them), in the DFT code, 2 runs (65 to 66 atoms): 502 to 529 s each on 16 vCPUs (Intel Xeon).", "r²SCAN+rVV10 points that relax a cluster, with the search for lower states (first steps chosen on PET-MAD-S v1.6.0, corrected to them), in the DFT code, 2 runs (65 to 66 atoms): 763 to 1,170 s each on 16 vCPUs (Intel Xeon).", "RPBE points that relax a cluster, with the search for lower states (first steps chosen on PET-MAD-S v1.6.0, corrected to them), in the DFT code, 2 runs (65 to 66 atoms): 293 to 960 s each on 16 vCPUs (AMD EPYC).", "PBEsol single points of a cluster lifted off its slab, with the search for lower states, in the DFT code (2 atoms): 41 s on 8 vCPUs (Intel Xeon).", "r²SCAN+rVV10 relaxation of a bulk metal in the DFT code, 2 runs (1 to 2 atoms): 9 to 12 s each on 8 vCPUs (AMD EPYC).", "r²SCAN+rVV10 relaxation of a clean slab (64 atoms): 2,355 s on 16 vCPUs (Intel Xeon).", "PBEsol relaxation of a bulk metal in the DFT code, 2 runs (1 to 2 atoms): 8 s each on 8 vCPUs (AMD EPYC).", "PBEsol relaxation of a clean slab, 2 runs (64 atoms): 54 to 600 s each on 16 vCPUs (AMD EPYC, Intel Xeon).", "test of whether clusters break a slab's bonds, on the learned potential PET-MAD-S v1.6.0 (68 atoms): 83 s on 4 vCPUs (Intel Xeon).", "test of whether clusters break a slab's bonds, on the learned potential PET-OMat-S v1.0.0 (68 atoms): 37 s on 4 vCPUs (Intel Xeon).", "RPBE relaxation of a bulk metal in the DFT code, 2 runs (1 to 2 atoms): 8 s each on 8 vCPUs (AMD EPYC).", "RPBE relaxation of a clean slab, 2 runs (64 atoms): 99 to 563 s each on 16 vCPUs (Intel Xeon).", "PBEsol single point of a clean slab, with the search for lower states, in the DFT code (64 atoms): 215 s on 16 vCPUs (AMD EPYC).", "PBEsol states of a free atom in the DFT code (1 atoms): 14 s on 8 vCPUs (AMD EPYC).", "r²SCAN+rVV10 single point of a clean slab, with the search for lower states, in the DFT code (64 atoms): 660 s on 16 vCPUs (Intel Xeon).", "r²SCAN+rVV10 states of a free atom in the DFT code (1 atoms): 40 s on 8 vCPUs (AMD EPYC).", "RPBE single point of a clean slab, with the search for lower states, in the DFT code (64 atoms): 934 s on 16 vCPUs (Intel Xeon).", "RPBE states of a free atom in the DFT code (1 atoms): 16 s on 8 vCPUs (AMD EPYC)."]}